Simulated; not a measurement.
{"material": "P-4m2 CdZnTe₂(100) [zincblende (110)] on Fm-3m CaF₂(110)", "family": "junctions of semiconductors and insulators", "design": {"substrate": "CaF2", "film": "CdZnTe2", "fit": 1}, "method": "One abrupt interface between two stoichiometric slabs in vacuum, at 0 K, with the film strained to the substrate. Indices are on the axes of each space group's standard setting. Each crystal was relaxed beforehand in r²SCAN+rVV10 in VASP. The learned potential PET-MAD ranked its faces and endings, and with D3 chose the arrangement, and but for magnetic metals and some other magnets set the film's thinning and inner displacements and each slab's far face, which DFT holds as they are. r²SCAN+rVV10 in our DFT code (PAW, 480 eV, dipole correction) relaxed up to 6 Å on each side of the interface, and the same atoms of each slab alone, for up to three pairs of endings. The values are those of the pair with the highest work of separation less the cost of its two cuts, which is the potential's less what the bare slabs gain in DFT. Band edges are those of the unstrained bulk crystals in HSE06, plus any spin–orbit shift from r²SCAN in VASP, lined up by the atoms' potentials in each slab's middle, and followed to the interface along any field there.", "check_against_measurements": {"summary": "The valence offsets were compared with published measurements on 103 pairs, whatever face was measured, and the conduction offsets on 40, many of them derived from measured gaps. They were 0.91 and 0.93 eV off (root mean square). Half of the valence offsets were within 0.38 eV, but 19 missed by over 1 eV, and the worst by 3.9 eV. Sorted afterwards, those with a face that is said to be made neutral by a partly filled plane, or with a warning of a field, did no better than predicting no change, and those with a gap of over 6 eV were about 1.2 eV off. The work and the dipole are unchecked. About a fifth of the library was added after this comparison: most of its magnets, ordered alloys and semimetals, every crystal of over 24 atoms, and those with Pr, Nd or a noble gas.", "properties": {"valence offset": {"bar": "missed, with a mean error in a change of 0.92 eV, against a bar of 0.35 and 1.76 for predicting no change", "least_change_taken_as_resolved": "0.95 eV"}, "conduction offset": {"bar": "missed, with a mean error in a change of 0.70 eV, against a bar of 0.35 and 1.42 for predicting no change", "least_change_taken_as_resolved": "0.95 eV"}}}, "known_limit": "Our DFT code often warns that a k-mesh, which is shifted off Γ, lacks the crystal's symmetry. For 107 bulk crystals with that warning, the HSE06 gaps were within 0.1 eV of VASP's. Its effect on the slabs is untested.", "warnings": ["Under this face, CdZnTe₂'s ordered cell has planes with unlike shares of Cd and Zn, where a random alloy's are alike. So its bare levels and the values belong to this ordering and ending, and needn't be the alloy's.", "CdZnTe₂ is a small ordered cell, which stands for a crystal whose mixed atoms are usually disordered. Its gap and band edges may differ from a random one's by a few tenths of an eV.", "Nothing tests how far the two crystals would react in time, or whether this interface could be grown. Other faces, endings or oxygen contents can give very different values."], "substrate": {"formula": "CaF2", "space_group": "Fm-3m", "lattice_lengths_A": [5.427, 5.427, 5.427], "face": "(110)", "cells_in_the_ending": 1, "outer_planes_before_relaxing": "CaF₂, CaF₂ at 1.9 Å", "on_the_relaxed_bare_face": "each element's outermost atom lies at a depth of 0.0 Å for F and 0.2 Å for Ca", "hse06_gap_eV": 9.49, "r2scan_rvv10_gap_without_spin_orbit_coupling_eV": 7.94, "spin_orbit_coupling_included": false, "bare_ionisation_energy_eV": 8.78, "bare_electron_affinity_eV": -0.71}, "film": {"formula": "CdZnTe2", "space_group": "P-4m2", "lattice_lengths_A": [4.431, 4.431, 6.381], "face": "(100)", "cells_in_the_ending": 1, "outer_planes_before_relaxing": "CdTe, ZnTe at 2.2 Å", "on_the_relaxed_bare_face": "each element's outermost atom lies at a depth of 0.0 Å for Te, 0.7 Å for Cd and 2.3 Å for Zn", "note": "The lattice lengths are the unstrained crystal's, and the bare levels the strained film's.", "hse06_gap_eV": 1.53, "r2scan_rvv10_gap_without_spin_orbit_coupling_eV": 1.36, "spin_orbit_coupling_included": true, "bare_ionisation_energy_eV": 5.29, "bare_electron_affinity_eV": 3.76}, "fit": "3 cells of CdZnTe₂(100) on 4 of CaF₂(110), with [011] along [1-10], in 83.3 Å² and 180 atoms; the film is strained by +0.0% and −1.8% in the plane and +1.1% along its normal", "values": {"valence_offset_eV": 4.62, "conduction_offset_eV": -3.34, "work_of_separation_J_per_m2": 0.27, "shortest_distance_across_A": 2.24, "interface_dipole_eV": 1.14, "alignment": "straddling (type I), with the lower conduction edge in CdZnTe₂ and the higher valence edge in CdZnTe₂"}, "standard_errors": {"work_of_separation_J_per_m2": 0.01, "valence_offset_eV": 0.13, "conduction_offset_eV": 0.13, "interface_dipole_eV": 0.08, "shortest_distance_across_A": 0.14}, "definitions": {"valence_offset_eV": "The film's valence edge less the substrate's.", "conduction_offset_eV": "The film's conduction edge less the substrate's.", "work_of_separation_J_per_m2": "The energy to part the interface into two relaxed slabs, with the film still strained.", "shortest_distance_across_A": "The shortest distance between an atom of the substrate and one of the film.", "interface_dipole_eV": "How far joining raises the film's levels against the substrate's, from where a common vacuum level puts them.", "standard_errors": "Rough allowances for tied endings, a field in a slab, charge in r²SCAN's bands or a semimetal's gap on the k-mesh. They aren't statistical, and leave out the method's own error."}, "search": ["the learned potential PET-MAD, with D3's dispersion, relaxed 32 placings of 2 pairs of endings, and has a work of separation of 0.34 J/m² for this one", "CaF₂ ends, before relaxing and in one cell of its face, in CaF₂, CaF₂ at 1.9 Å", "CdZnTe₂ ends, before relaxing and in one cell of its face, in CdTe, ZnTe at 2.2 Å", "CdZnTe₂'s indices are on its ordered cell's axes, and its (100) is the (110) face of its parent zincblende"], "other_endings": ["in the same DFT with CdZnTe₂ ending in ZnTe, CdTe at 2.2 Å, which ranks 0.02 J/m² behind: valence offset +4.36 eV, conduction offset −3.61 eV, dipole +0.98 eV and work of separation 0.25 J/m², with a bare ionisation energy of 5.41 eV for CdZnTe₂ and Zn–F nearest across (its joined cell's furthest atom, of F, moved 1.32 Å; less sure, for a rearranged joined cell)", "another pair of endings ties with the first, in this ranking or in the potential's alone, so its values could have come first"], "bonding": "shortest distance across 2.24 Å (Cd–F, the film's atom first); contacts within 1.17 times their covalent radii and 0.7 Å of both atoms' shortest: Cd–F 1.2 per nm² at 2.24 Å, Te–Ca 3.6 per nm² at 3.24–3.67 Å", "structure": {"cell_A": [[7.675, 0.0, 0.0], [0.0, 10.854, 0.0], [0.0, 0.0, 53.76]], "symbols": "Ca F F Ca F F Ca F F Ca F F Ca F F Ca F F Ca F F Ca F F Ca F F Ca F F Ca F F Ca F F Ca F F Ca F F Ca F F Ca F F Ca F F Ca F F Ca F F Ca F F Ca F F Ca F F Ca F F Ca F F Ca F F Ca F F Ca F F Ca F F Ca F F Ca F F Ca F F Ca F F Ca F F Ca F F Ca F F Ca F F Ca F F Ca F F Ca F F Ca F F Zn Te Cd Te Zn Te Cd Te Zn Te Cd Te Zn Te Cd Te Zn Te Cd Te Zn Te Cd Te Zn Te Cd Te Zn Te Cd Te Zn Te Cd Te Zn Te Cd Te Zn Te Cd Te Zn Te Cd Te Zn Te Cd Te Zn Te Cd Te Zn Te Cd Te", "substrate_atoms": 120, "positions_from_the_learned_potential_A": [[1.92, 2.71, 6.81], [0.0, 4.0, 6.63], [0.0, 1.43, 6.62], [0.0, 10.85, 8.48], [1.92, 1.35, 8.58], [1.92, 4.08, 8.58], [1.92, 2.71, 10.5], [0.0, 4.07, 10.47], [0.0, 1.35, 10.46], [0.0, 0.0, 12.39], [1.92, 1.36, 12.39], [1.92, 4.07, 12.39], [1.92, 2.71, 14.31], [0.0, 4.07, 14.31], [0.0, 1.36, 14.31], [0.0, 0.0, 16.23], [1.92, 1.36, 16.23], [1.92, 4.07, 16.23], [1.92, 2.71, 18.15], [0.0, 4.07, 18.15], [0.0, 1.36, 18.15], [0.01, 0.01, 20.0], [1.92, 1.36, 20.08], [1.91, 4.06, 20.08], [1.93, 2.64, 22.05], [0.14, 4.06, 22.12], [0.0, 1.34, 21.94], [7.66, 10.81, 23.71], [1.89, 1.24, 23.92], [2.1, 3.99, 24.44], [1.92, 8.14, 6.81], [0.0, 9.43, 6.63], [0.0, 6.85, 6.62], [0.0, 5.43, 8.48], [1.92, 6.78, 8.58], [1.92, 9.5, 8.58], [1.92, 8.14, 10.5], [0.0, 9.5, 10.47], [0.0, 6.78, 10.46], [0.0, 5.43, 12.39], [1.92, 6.78, 12.39], [1.92, 9.5, 12.39], [1.92, 8.14, 14.31], [0.0, 9.5, 14.31], [0.0, 6.78, 14.31], [0.0, 5.43, 16.23], [1.92, 6.78, 16.23], [1.92, 9.5, 16.23], [1.92, 8.14, 18.15], [0.0, 9.5, 18.15], [0.0, 6.78, 18.15], [7.67, 5.41, 20.1], [1.91, 6.76, 20.18], [1.93, 9.48, 20.06], [1.91, 8.12, 22.05], [0.03, 9.47, 21.89], [7.44, 6.74, 22.16], [7.67, 5.37, 23.96], [1.91, 6.49, 23.6], [1.88, 9.47, 23.93], [5.76, 2.71, 6.81], [3.84, 4.0, 6.63], [3.84, 1.43, 6.62], [3.84, 10.85, 8.48], [5.76, 1.35, 8.58], [5.76, 4.08, 8.58], [5.76, 2.71, 10.5], [3.84, 4.07, 10.47], [3.84, 1.35, 10.46], [3.84, 0.0, 12.39], [5.76, 1.36, 12.39], [5.76, 4.07, 12.39], [5.76, 2.71, 14.31], [3.84, 4.07, 14.31], [3.84, 1.36, 14.31], [3.84, 0.0, 16.23], [5.76, 1.36, 16.23], [5.76, 4.07, 16.23], [5.76, 2.71, 18.15], [3.84, 4.07, 18.15], [3.84, 1.36, 18.15], [3.82, 0.01, 20.02], [5.75, 1.37, 20.08], [5.77, 4.07, 20.16], [5.76, 2.68, 22.05], [3.74, 4.04, 22.02], [3.84, 1.33, 21.98], [3.83, 10.8, 23.79], [5.76, 1.23, 23.86], [5.75, 4.17, 23.76], [5.76, 8.14, 6.81], [3.84, 9.43, 6.63], [3.84, 6.85, 6.62], [3.84, 5.43, 8.48], [5.76, 6.78, 8.58], [5.76, 9.5, 8.58], [5.76, 8.14, 10.5], [3.84, 9.5, 10.47], [3.84, 6.78, 10.46], [3.84, 5.43, 12.39], [5.76, 6.78, 12.39], [5.76, 9.5, 12.39], [5.76, 8.14, 14.31], [3.84, 9.5, 14.31], [3.84, 6.78, 14.31], [3.84, 5.43, 16.23], [5.76, 6.78, 16.23], [5.76, 9.5, 16.23], [5.76, 8.14, 18.15], [3.84, 9.5, 18.15], [3.84, 6.78, 18.15], [3.84, 5.41, 20.07], [5.76, 6.79, 20.04], [5.75, 9.54, 20.04], [5.75, 8.23, 21.9], [3.8, 9.48, 21.94], [4.03, 6.76, 22.08], [3.85, 5.37, 23.84], [5.66, 6.52, 24.88], [5.8, 9.43, 23.83], [0.7, 7.53, 46.34], [6.19, 6.37, 47.14], [4.96, 7.23, 44.77], [2.26, 6.43, 44.58], [1.04, 7.29, 42.41], [6.25, 6.32, 42.41], [4.88, 7.28, 40.18], [2.2, 6.46, 40.17], [1.04, 7.29, 37.94], [6.25, 6.32, 37.94], [4.88, 7.28, 35.7], [2.2, 6.46, 35.7], [1.04, 7.29, 33.46], [6.25, 6.32, 33.46], [4.91, 7.28, 31.17], [2.25, 6.43, 31.29], [1.12, 7.19, 29.03], [6.29, 6.32, 28.95], [4.85, 7.33, 26.79], [2.13, 6.6, 26.75], [3.26, 0.3, 46.34], [1.08, 9.99, 47.14], [7.52, 10.85, 44.77], [4.82, 10.05, 44.58], [3.6, 0.06, 42.41], [1.14, 9.93, 42.41], [7.44, 0.05, 40.18], [4.76, 10.08, 40.17], [3.6, 0.06, 37.94], [1.14, 9.93, 37.94], [7.44, 0.05, 35.7], [4.76, 10.08, 35.7], [3.6, 0.06, 33.46], [1.14, 9.93, 33.46], [7.42, 0.08, 31.26], [4.76, 10.09, 31.25], [3.59, 0.08, 29.02], [1.17, 9.88, 29.09], [7.09, 0.33, 27.45], [4.67, 10.1, 26.82], [5.82, 3.92, 46.34], [3.63, 2.75, 47.14], [2.4, 3.61, 44.77], [7.38, 2.81, 44.58], [6.16, 3.67, 42.41], [3.7, 2.7, 42.41], [2.32, 3.67, 40.18], [7.32, 2.85, 40.17], [6.16, 3.67, 37.94], [3.7, 2.7, 37.94], [2.32, 3.67, 35.7], [7.32, 2.85, 35.7], [6.16, 3.67, 33.46], [3.7, 2.7, 33.46], [2.34, 3.62, 31.16], [7.3, 2.87, 31.21], [6.15, 3.68, 28.92], [3.65, 2.72, 28.86], [2.02, 3.82, 26.81], [7.1, 2.92, 26.61]], "relaxed_positions_A": [[1.92, 2.71, 6.81], [0.0, 4.0, 6.63], [0.0, 1.43, 6.62], [0.0, 10.85, 8.48], [1.92, 1.35, 8.58], [1.92, 4.08, 8.58], [1.92, 2.71, 10.5], [0.0, 4.07, 10.47], [0.0, 1.35, 10.46], [0.0, 0.0, 12.39], [1.92, 1.36, 12.39], [1.92, 4.07, 12.39], [1.92, 2.71, 14.31], [0.0, 4.07, 14.31], [0.0, 1.36, 14.31], [0.0, 0.0, 16.23], [1.92, 1.36, 16.23], [1.92, 4.07, 16.23], [1.92, 2.71, 18.15], [0.0, 4.07, 18.15], [0.0, 1.36, 18.15], [0.02, 0.02, 20.02], [1.92, 1.37, 20.07], [1.91, 4.06, 20.06], [1.93, 2.67, 22.09], [0.11, 4.05, 22.05], [0.01, 1.34, 21.94], [7.67, 10.8, 23.72], [1.9, 1.21, 23.88], [2.01, 3.99, 24.22], [1.92, 8.14, 6.81], [0.0, 9.43, 6.63], [0.0, 6.85, 6.62], [0.0, 5.43, 8.48], [1.92, 6.78, 8.58], [1.92, 9.5, 8.58], [1.92, 8.14, 10.5], [0.0, 9.5, 10.47], [0.0, 6.78, 10.46], [0.0, 5.43, 12.39], [1.92, 6.78, 12.39], [1.92, 9.5, 12.39], [1.92, 8.14, 14.31], [0.0, 9.5, 14.31], [0.0, 6.78, 14.31], [0.0, 5.43, 16.23], [1.92, 6.78, 16.23], [1.92, 9.5, 16.23], [1.92, 8.14, 18.15], [0.0, 9.5, 18.15], [0.0, 6.78, 18.15], [7.67, 5.41, 20.1], [1.91, 6.77, 20.15], [1.92, 9.49, 20.04], [1.91, 8.12, 22.03], [0.03, 9.47, 21.88], [7.43, 6.73, 22.12], [7.68, 5.35, 23.93], [1.9, 6.51, 23.55], [1.89, 9.47, 23.88], [5.76, 2.71, 6.81], [3.84, 4.0, 6.63], [3.84, 1.43, 6.62], [3.84, 10.85, 8.48], [5.76, 1.35, 8.58], [5.76, 4.08, 8.58], [5.76, 2.71, 10.5], [3.84, 4.07, 10.47], [3.84, 1.35, 10.46], [3.84, 0.0, 12.39], [5.76, 1.36, 12.39], [5.76, 4.07, 12.39], [5.76, 2.71, 14.31], [3.84, 4.07, 14.31], [3.84, 1.36, 14.31], [3.84, 0.0, 16.23], [5.76, 1.36, 16.23], [5.76, 4.07, 16.23], [5.76, 2.71, 18.15], [3.84, 4.07, 18.15], [3.84, 1.36, 18.15], [3.82, 0.02, 20.03], [5.75, 1.36, 20.06], [5.77, 4.07, 20.12], [5.76, 2.68, 22.04], [3.76, 4.04, 21.97], [3.83, 1.34, 21.96], [3.83, 10.8, 23.77], [5.76, 1.22, 23.82], [5.74, 4.19, 23.71], [5.76, 8.14, 6.81], [3.84, 9.43, 6.63], [3.84, 6.85, 6.62], [3.84, 5.43, 8.48], [5.76, 6.78, 8.58], [5.76, 9.5, 8.58], [5.76, 8.14, 10.5], [3.84, 9.5, 10.47], [3.84, 6.78, 10.46], [3.84, 5.43, 12.39], [5.76, 6.78, 12.39], [5.76, 9.5, 12.39], [5.76, 8.14, 14.31], [3.84, 9.5, 14.31], [3.84, 6.78, 14.31], [3.84, 5.43, 16.23], [5.76, 6.78, 16.23], [5.76, 9.5, 16.23], [5.76, 8.14, 18.15], [3.84, 9.5, 18.15], [3.84, 6.78, 18.15], [3.84, 5.41, 20.08], [5.76, 6.79, 20.02], [5.75, 9.53, 20.03], [5.75, 8.21, 21.9], [3.8, 9.47, 21.92], [4.02, 6.76, 22.05], [3.82, 5.35, 23.82], [5.63, 6.52, 24.83], [5.79, 9.43, 23.79], [0.72, 7.51, 46.36], [6.2, 6.35, 47.16], [4.97, 7.21, 44.79], [2.27, 6.41, 44.6], [1.05, 7.27, 42.44], [6.27, 6.3, 42.44], [4.89, 7.26, 40.2], [2.21, 6.44, 40.2], [1.05, 7.27, 37.96], [6.27, 6.3, 37.96], [4.89, 7.26, 35.72], [2.21, 6.44, 35.72], [1.05, 7.27, 33.48], [6.27, 6.3, 33.48], [4.93, 7.24, 31.2], [2.25, 6.41, 31.29], [1.14, 7.16, 29.03], [6.3, 6.28, 28.95], [4.87, 7.32, 26.78], [2.14, 6.56, 26.71], [3.27, 0.28, 46.36], [1.09, 9.97, 47.16], [7.53, 10.83, 44.79], [4.83, 10.03, 44.6], [3.61, 0.03, 42.44], [1.15, 9.91, 42.44], [7.45, 0.03, 40.2], [4.77, 10.06, 40.2], [3.61, 0.03, 37.96], [1.15, 9.91, 37.96], [7.45, 0.03, 35.72], [4.77, 10.06, 35.72], [3.61, 0.03, 33.48], [1.15, 9.91, 33.48], [7.44, 0.05, 31.28], [4.78, 10.05, 31.27], [3.62, 0.03, 29.05], [1.18, 9.85, 29.09], [7.1, 0.3, 27.48], [4.67, 10.09, 26.81], [5.83, 3.89, 46.36], [3.65, 2.73, 47.16], [2.41, 3.59, 44.79], [7.39, 2.79, 44.6], [6.17, 3.65, 42.44], [3.71, 2.68, 42.44], [2.33, 3.64, 40.2], [7.33, 2.82, 40.2], [6.17, 3.65, 37.96], [3.71, 2.68, 37.96], [2.33, 3.64, 35.72], [7.33, 2.82, 35.72], [6.17, 3.65, 33.48], [3.71, 2.68, 33.48], [2.34, 3.6, 31.21], [7.31, 2.84, 31.21], [6.19, 3.64, 28.92], [3.68, 2.68, 28.91], [2.01, 3.81, 26.98], [7.14, 2.88, 26.59]], "largest_force_eV_per_A": 0.045}, "run_times": ["structure search with the learned potential PET-MAD and D3 (180 atoms): 264 s on 16 vCPUs (AMD EPYC).", "r²SCAN+rVV10 potentials and edges of a bulk crystal in our DFT code, 2 runs (3 to 4 atoms): 5 to 9 s each on 16 vCPUs (AMD EPYC, Intel Xeon).", "HSE06 band edges of a bulk crystal in our DFT code, 2 runs (3 to 4 atoms): 5 to 8 s each on 16 vCPUs (AMD EPYC, Intel Xeon).", "r²SCAN+rVV10 relaxation of a slab in our DFT code, 5 runs (60 to 180 atoms): 28 to 716 s each on 16 vCPUs (AMD EPYC).", "r²SCAN+rVV10 single point of a slab in our DFT code, 5 runs (60 to 180 atoms): 60 to 363 s each on 16 vCPUs (AMD EPYC)."]}